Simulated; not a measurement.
{"reaction": "NbCp(CO)4 + Al(CH3)3 → Nb(CH3)(CO)4 + Al(CH3)2Cp", "what": "Exchange of ligands in the gas: Cp on Nb changes places with CH3 on the Al of Al(CH3)3.", "abbreviations": {"Cp": "cyclopentadienyl, C5H5"}, "about": "One reaction of two uncharged molecules in the gas. The first is a precursor for atomic layer or chemical vapour deposition, a fragment of one or the product of its earlier exchanges, and the other a co-reactant, etchant, by-product or radical that it may meet. Such reactions run where doses overlap, and are only analogues of those on a surface. The reaction was listed by rule, so the same pair may react faster in another way, and its molecules may never have been made. Each is taken as a monomer, though some, such as BH3 and many of Al's, dimerise. Formulas show which atoms are joined, and no multiple bonds.", "method": {"program": "PySCF 2.15.1, in Gaussian basis sets with density fitting. Elements beyond Kr have scalar-relativistic core potentials, and lighter ones no relativity.", "search": "The learned potential OrbMol-v2 searched each molecule's shapes, conformers and spins. It sought the path from random guesses with the bonds half made, and by drawing the free molecules together, and followed each saddle down on both sides. Isomers of one complex are taken to interconvert freely.", "structures": "The lowest few forms of each molecule and the lowest path's saddles were relaxed in ωB97X-D3(BJ), in def2-TZVP with def2-SVP on C and H. So were that path's intermediates, and the reactants' complex and the deepest one where the potential binds them by over 34 kJ/mol, in one whole spin. That functional also gave the harmonic vibrations (by finite differences), the dipoles, the Mayer bond orders and the Hirshfeld charges, whose free atoms are spherical, spin-restricted Hartree–Fock ones.", "energies": "Single points on those structures in def2-TZVPD, with no counterpoise correction. ωB97M-V is the main method, and each molecule has the spin that is lowest in it. Open shells are unrestricted, and so is a singlet saddle, pair's complex or molecule with a partly filled d shell, where ωB97X-D3(BJ) finds that lower. Those states were tested for stability only in that functional, from which the others start. The d⁰ molecules of Cr, Ru and Os were tested too, unless a doubt says otherwise, but are taken as open shells only where all four functionals prefer that by 8 kJ/mol or more, since exact exchange favours it. Other singlet molecules are restricted and untested. r²SCAN has no exact exchange, and usually puts barriers too low. Spin–orbit coupling is left out, but for the levels of free O, OH and halogen atoms, which are from separate first-order PBE0 runs in our DFT code.", "thermal_terms": "Ideal gases at 1 bar, of rigid rotors with unscaled harmonic vibrations, each in one conformer. The entropy of modes under about 100 cm⁻¹ is damped by Grimme's formula. All the methods share these terms.", "rates": "Transition-state theory from the free reactants over each saddle, with Eckart's tunnelling. That is in series with their meeting, as hard spheres 5 Å across, and with the products' parting, by detailed balance with such a meeting (or for a single product, with its falling apart at kT/h). They're forward rates, in the limit of high pressure, with any complex in a steady state. An error of 10 kJ/mol changes one eightfold at 300 °C. The shared entropies' error can be tenfold too, and isn't in the spread."}, "known_errors": ["Against measurements on small molecules, ωB97M-V missed three of our five marks. Its reaction enthalpies are off by 7 kJ/mol on average (8%) in 27 cases with no transition metal, which passed, and by 20 (24%) in 14 with one, which missed. Its 16 rates of abstraction are off threefold on average, which passed. Its 12 other rates are off twentyfold, and their changes between like cases by 106%, which missed. The worst are its only two of transition metals: Ti(NMe2)4 with NH3 is ten million times too slow, for no known reason, and Fe(CO)4 with H2, which changes spin, 20,000 times too fast. Its 20 activation energies are off by 7 kJ/mol (42%), which missed. In that order CCSD(T), which lacks that Ti case, is off by 6%, 16%, elevenfold, eightfold and 21%. Four more cases have no calculated rate. Nearly all the rates are of silanes and germanes, and none is of Mo, W, Ru, Rh or Ir, nor of an exchange between centres, a silylation, an addition to an oxo or a transfer of O.", "In 47 random cases with a rate, most of them small, a separate search from other random starts gave one over ten times higher in 1 (2%), by 300,000 times, and over ten times lower in 2.", "DFT refines only the potential's lowest saddle for a stage, unless that fails. "], "molecules": {"NbCp(CO)4": {"spin": "singlet", "reacting_bonds": ["Nb–C 2.38 Å, order 0.40; summed over that group's 5 donor atoms, 1.92"], "charges_e": ["Nb +0.33"], "dipole_D": 3.51, "symmetry_number": 1}, "Al(CH3)3": {"spin": "singlet", "reacting_bonds": ["Al–C 1.96 Å, order 1.05"], "dipole_D": 0.01, "symmetry_number": 6}, "Nb(CH3)(CO)4": {"spin": "singlet", "reacting_bonds": ["Nb–C 2.15 Å, order 1.01"], "charges_e": ["Nb +0.47"], "dipole_D": 3.15, "symmetry_number": 1}, "Al(CH3)2Cp": {"spin": "singlet", "reacting_bonds": ["Al–C 2.26 Å, order 0.42; summed over that group's 5 donor atoms, 1.88"], "charges_e": ["Al +0.50"], "dipole_D": 0.93, "symmetry_number": 1}}, "reaction_enthalpy_at_298_K_kJ_mol": {"ωB97M-V": 247.1, "PW6B95-D3(BJ)": 241.6, "PBE0-D3(BJ)": 240.4, "r²SCAN-D4": 231.5, "range": "15.6 kJ/mol, 6% of their mean size", "signs": "agree"}, "of_which_zero_point_kJ_mol": -6.4, "reaction_entropy_at_298_K_J_mol_K": 22.2, "ωB97M-V_reaction_free_energy_at_1_bar_kJ_mol": {"100 °C": 238.6, "200 °C": 235.8, "300 °C": 232.8, "400 °C": 229.8}, "paths": [{"whole_spin": "singlet", "tries": 176, "path": "The lowest found. A lower one may exist.", "stages": [{"saddle_between": "an intermediate with both the old and the new bonds and the products' complex, by descents in DFT", "imaginary_mode_cm-1": "64i", "enthalpy_over_the_free_reactants_at_298_K_kJ_mol": {"ωB97M-V": 161.5, "PW6B95-D3(BJ)": 146.6, "PBE0-D3(BJ)": 147.2, "r²SCAN-D4": 145.6, "range": "15.9 kJ/mol, 11% of their mean size", "signs": "agree"}, "of_which_zero_point_kJ_mol": 7.4, "entropy_at_298_K_J_mol_K": -221.0, "parting": ["Nb–C 3.39 Å, order 0.04; summed over that group's 5 donor atoms, 0.07", "Al–C 2.16 Å, order 0.59"], "forming": ["Nb–C 2.40 Å, order 0.53", "Al–C 2.29 Å, order 0.42; summed over that group's 5 donor atoms, 1.93"], "other_bonds_between_the_two": ["Nb–Al 2.83 Å, order 0.19", "Nb–C 2.41 Å, order 0.52"], "charge_on_the_first_reactants_atoms_e": 0.09, "structure_Å": "Nb 0.00 0.00 0.00; C -1.00 -0.05 4.16; H -2.06 -0.06 4.38; C -0.34 0.85 3.26; H -0.82 1.64 2.70; C 1.04 0.53 3.26; H 1.81 1.03 2.68; C 1.24 -0.56 4.16; H 2.19 -1.05 4.36; C -0.01 -0.89 4.73; H -0.19 -1.70 5.43; C -1.24 0.18 -1.65; O -1.93 0.26 -2.56; C 1.50 1.41 -0.08; O 2.34 2.20 -0.10; C -0.89 1.86 -0.04; O -1.38 2.90 -0.03; C 1.16 -0.28 -1.70; O 1.79 -0.44 -2.64; Al -0.19 -1.36 2.47; C -1.87 -0.94 1.19; H -2.10 -1.53 0.28; H -2.27 -1.57 2.00; H -2.52 -0.05 1.18; C -0.57 -3.26 2.85; H -0.72 -3.84 1.92; H 0.26 -3.75 3.40; H -1.48 -3.39 3.46; C 1.42 -1.62 1.07; H 1.32 -2.24 0.16; H 2.37 -1.06 1.00; H 1.61 -2.37 1.86"}], "lowest_complexes_found": [{"what": "the reactants' complex", "enthalpy_over_the_free_reactants_at_298_K_kJ_mol": {"ωB97M-V": -25.1, "PW6B95-D3(BJ)": -23.6, "PBE0-D3(BJ)": -22.3, "r²SCAN-D4": -21.3, "range": "3.8 kJ/mol, 16% of their mean size", "signs": "agree"}, "entropy_at_298_K_J_mol_K": -164.2, "parting": ["Nb–C 2.39 Å, order 0.40; summed over that group's 5 donor atoms, 1.79", "Al–C 1.96 Å, order 1.07"], "forming": ["Nb–C 5.42 Å, order 0.00", "Al–C 2.67 Å, order 0.12; summed over that group's 5 donor atoms, 0.17"], "charge_on_the_first_reactants_atoms_e": 0.16}]}], "rates": {"°C": [100, 200, 300, 400], "log10_rate_constant_cm3_per_molecule_and_s": {"ωB97M-V": [-43.0, -35.8, -32.1, -29.7], "PW6B95-D3(BJ)": [-42.2, -35.0, -30.9, -28.6], "PBE0-D3(BJ)": [-42.1, -34.9, -30.9, -28.6], "r²SCAN-D4": [-40.8, -34.1, -30.7, -28.5], "range": [2.2, 1.7, 1.4, 1.2]}, "ωB97M-V_log10_chance_per_collision": [-33.5, -26.3, -22.7, -20.3], "ωB97M-V_limited_at_300_°C_by": "a saddle", "ωB97M-V_tunnelling_factor_at_the_highest_saddle": [1.0, 1.0, 1.0, 1.0]}, "doubts": ["Some of these results are doubtful; see the notes after them."], "notes_on_the_results": {"doubts": ["In DFT the singlet path stops at an intermediate, and the rest of the way wasn't followed, so a higher saddle may have been missed."]}, "run_times": ["search over shapes, conformers and spins, with the learned potential OrbMol-v2, 4 runs (13 to 19 atoms): 26 to 200 s each on 4 vCPUs (AMD EPYC).", "ωB97X-D3(BJ) relaxations and vibrations, and single points in four functionals, in PySCF, 2 runs (13 to 19 atoms): 3,651 to 4,297 s each on 16 vCPUs (AMD EPYC).", "ωB97X-D3(BJ) relaxations and vibrations, and single points in four functionals, in PySCF (13 atoms): 320 s on 4 vCPUs (AMD EPYC).", "ωB97X-D3(BJ) relaxations and vibrations, and single points in four functionals, in PySCF (19 atoms): 802 s on 8 vCPUs (AMD EPYC).", "search for a reaction's path, with the learned potential OrbMol-v2, 2 runs (32 atoms): 2,191 to 2,552 s each on 16 vCPUs (AMD EPYC).", "ωB97X-D3(BJ) saddle search and vibrations, and single points in four functionals, in PySCF (32 atoms): 23,789 s on 32 vCPUs (Intel Xeon).", "ωB97X-D3(BJ) relaxation of a complex, its vibrations, and single points in four functionals, in PySCF (32 atoms): 9,681 s on 32 vCPUs (AMD EPYC)."]}